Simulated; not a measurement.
{"material": "Pnma NiGe(001) on P2₁ Te₂O₅(001)", "family": "metals on semiconductors and insulators", "design": {"substrate": "Te2O5", "film": "NiGe", "fit": 1}, "method": "One abrupt interface between two stoichiometric slabs in vacuum, at 0 K, with the film strained to the substrate. Indices are on the axes of each space group's standard setting. Each crystal was relaxed beforehand in r²SCAN+rVV10 in VASP. The learned potential PET-MAD ranked its faces and endings, and with D3 chose the arrangement, and but for magnetic metals and some other magnets set the film's thinning and inner displacements and each slab's far face, which DFT holds as they are. r²SCAN+rVV10 in our DFT code (PAW, 480 eV, dipole correction) relaxed up to 6 Å on each side of the interface, and the same atoms of each slab alone, for up to three pairs of endings. The values are those of the pair with the highest work of separation less the cost of its two cuts, which is the potential's less what the bare slabs gain in DFT. Band edges are those of the unstrained bulk crystals in HSE06, plus any spin–orbit shift from r²SCAN in VASP, lined up by the atoms' potentials in each slab's middle, and followed to the interface along any field there.", "check_against_measurements": {"summary": "The barriers were compared with published measurements on 249 pairs, whatever face was measured and with a pair's two barriers related by its measured gap, and were 0.45 eV off for electrons and 0.53 for holes (root mean square), with the largest misses on wide gaps. Their differences between two substrates under one metal beat predicting none, though for electrons only narrowly without the gaps of over 5 eV, but those between two metals on one substrate didn't: they were 0.44 eV off against 0.38, though 70% of those measured at 0.2 eV or more had the right sign. The works were compared with those of 62 pairs, mostly from liquid drops on ceramics or glass and then raised by 28% (the median by which the solid metals' calculated surface energies exceed their liquids' measured surface tensions), and were 0.76 J/m² too high on average, most of all on nitrides, SiC and diamond, and their differences were worse than predicting none (1.04 against 0.54 J/m²). The dipole is unchecked. Where two metals' barriers were calculated to differ by 0.65 eV or more, the measured difference was typically a third of that, so a ranking of metals is the calculation's, and may not hold in real contacts. The 25 electron barriers that were calculated at 0.6 eV or less, with 1.5 eV or more for holes, were 0.5 eV too low on average. About a fifth of the library was added after this comparison: most of its magnets, ordered alloys and semimetals, every crystal of over 24 atoms, and those with Pr, Nd or a noble gas. Eleven electron barriers with those metals, seven of them Cr's, were then 0.77 eV off, or 0.43 without Cr on BN, which was 2.2 eV too low. Three more were stopped unfinished.", "properties": {"electron barrier": {"bar": "missed, with an error in a change of substrate of 0.63 eV, against a bar of 0.40 and 1.31 for predicting no change", "least_change_taken_as_resolved": "0.65 eV"}, "hole barrier": {"bar": "missed, with an error in a change of substrate of 0.80 eV, against a bar of 0.40 and 1.71 for predicting no change", "least_change_taken_as_resolved": "0.8 eV"}}, "failed": {"a barrier's change between two metals on one substrate": "an error of 0.44 eV, against a bar of 0.40 and 0.38 for predicting no change", "work of separation": "an error in a change of 1.04 J/m², against a bar of 0.45 and 0.54 for predicting no change"}}, "known_limit": "Against measurements of liquid metals on crystals with a gap, this method's works of separation did worse than predicting no change. They are those of ideal, clean faces, and can be many times the measured ones, above all on diamond, SiC and nitrides.", "warnings": ["Nothing tests how far the two crystals would react in time, or whether this interface could be grown. Other faces, endings or oxygen contents can give very different values."], "caution": "Some of these results are doubtful; see the notes after them.", "substrate": {"formula": "Te2O5", "space_group": "P2_1", "lattice_lengths_A": [5.371, 4.681, 7.903], "face": "(001)", "cells_in_the_ending": 1, "outer_planes_before_relaxing": "O, Te at 0.8 Å, O₂ at 2.1 Å, O₂ at 3.0 Å (the cut goes through a plane of O₂, and leaves it partly filled, with O)", "on_the_relaxed_bare_face": "each element's outermost atom lies at a depth of 0.0 Å for O and 0.8 Å for Te", "hse06_gap_eV": 3.33, "r2scan_rvv10_gap_without_spin_orbit_coupling_eV": 2.56, "spin_orbit_coupling_included": true, "bare_ionisation_energy_eV": 8.28, "bare_electron_affinity_eV": 4.94}, "film": {"formula": "NiGe", "space_group": "Pnma", "lattice_lengths_A": [5.315, 3.426, 5.777], "face": "(001)", "cells_in_the_ending": 1, "outer_planes_before_relaxing": "Ge, Ni at 0.6 Å, Ni at 1.3 Å, Ge at 1.9 Å", "on_the_relaxed_bare_face": "each element's outermost atom lies at a depth of 0.0 Å for Ge and 0.8 Å for Ni", "note": "The lattice lengths are the unstrained crystal's, and the bare levels the strained film's.", "bare_work_function_eV": 4.5}, "fit": "4 cells of NiGe(001) on 3 of Te₂O₅(001), with [100] along [100], in 75.4 Å² and 190 atoms; the film is strained by +2.5% and +1.0% in the plane and −2.4% along its normal", "values": {"electron_barrier_eV": 0.58, "hole_barrier_eV": 2.76, "work_of_separation_J_per_m2": 0.94, "shortest_distance_across_A": 1.85, "interface_dipole_eV": -1.02}, "standard_errors": {}, "definitions": {"electron_barrier_eV": "The substrate's conduction edge less the Fermi level.", "hole_barrier_eV": "The Fermi level less the substrate's valence edge.", "work_of_separation_J_per_m2": "The energy to part the interface into two relaxed slabs, with the film still strained.", "shortest_distance_across_A": "The shortest distance between an atom of the substrate and one of the film.", "interface_dipole_eV": "How far joining raises the film's levels against the substrate's, from where a common vacuum level puts them."}, "search": ["the learned potential PET-MAD, with D3's dispersion, relaxed 32 placings, and has a work of separation of 1.13 J/m² for this one", "Te₂O₅ ends, before relaxing and in one cell of its face, in O, Te at 0.8 Å, O₂ at 2.1 Å, O₂ at 3.0 Å (the cut goes through a plane of O₂, and leaves it partly filled, with O)", "NiGe ends, before relaxing and in one cell of its face, in Ge, Ni at 0.6 Å, Ni at 1.3 Å, Ge at 1.9 Å"], "other_endings": [], "bonding": "shortest distance across 1.85 Å (Ge–O, the film's atom first); contacts within 1.17 times their covalent radii and 0.7 Å of both atoms' shortest: Ge–O 2.7 per nm² at 1.85–1.86 Å, Ni–O 2.7 per nm² at 1.98–2.11 Å, Ni–Te 2.7 per nm² at 2.75–3.06 Å, Ge–Te 2.7 per nm² at 2.79–2.93 Å", "structure": {"cell_A": [[0.0, 5.371, 0.0], [-14.042, 0.0, 0.0], [0.0, 0.0, 48.0]], "symbols": "O Te O O O O Te Te O O O O Te O O Te O O O O Te Te O O O O Te O O Te O O O O Te Te O O O O Te O O Te O O O O Te Te O O O O Te O O Te O O O O Te Te O O O O Te O O Te O O O O Te Te O O O O Te O O Te O O O O Te Te O O O O Te O O Te O O O O Te Te O O O O Te O O Te O O O O Te Te O O O O Te O Ge Ni Ni Ge Ge Ni Ni Ge Ge Ni Ni Ge Ge Ni Ni Ge Ge Ni Ni Ge Ge Ni Ni Ge Ge Ni Ni Ge Ge Ni Ni Ge Ge Ni Ni Ge Ge Ni Ni Ge Ge Ni Ni Ge Ge Ni Ni Ge Ge Ni Ni Ge Ge Ni Ni Ge Ge Ni Ni Ge Ge Ni Ni Ge", "substrate_atoms": 126, "positions_from_the_learned_potential_A": [[-7.6, 0.84, 6.98], [-9.09, 1.3, 7.87], [-8.41, 2.68, 9.1], [-8.94, 5.3, 9.25], [-6.36, 1.24, 10.07], [-6.29, 3.91, 10.1], [-7.53, 2.62, 10.78], [-5.21, 5.28, 10.93], [-8.63, 3.98, 11.6], [-8.69, 1.3, 11.62], [-6.57, 2.54, 12.44], [-6.04, 5.24, 12.62], [-7.01, 1.25, 13.8], [-5.37, 1.57, 14.64], [-7.71, 2.97, 14.73], [-9.35, 3.29, 15.57], [-8.38, 4.67, 16.75], [-8.92, 2.01, 16.93], [-6.3, 3.3, 17.73], [-6.31, 0.62, 17.77], [-7.53, 4.66, 18.4], [-5.19, 1.94, 18.6], [-8.65, 0.62, 19.23], [-8.64, 3.31, 19.26], [-6.58, 4.59, 20.07], [-6.04, 1.94, 20.25], [-7.01, 3.32, 21.43], [-5.37, 3.63, 22.26], [-7.71, 5.04, 22.36], [-9.35, 5.35, 23.2], [-8.45, 1.37, 24.47], [-8.91, 4.08, 24.6], [-6.33, 0.04, 25.45], [-6.4, 2.73, 25.47], [-7.59, 1.36, 26.14], [-5.23, 4.03, 26.27], [-8.71, 2.7, 26.99], [-8.69, 5.37, 27.03], [-6.6, 1.39, 27.77], [-6.0, 4.08, 28.05], [-6.62, 0.13, 29.29], [-4.9, 0.97, 29.61], [-2.92, 0.84, 6.98], [-4.41, 1.3, 7.87], [-3.73, 2.68, 9.1], [-4.26, 5.3, 9.25], [-1.68, 1.24, 10.07], [-1.61, 3.91, 10.1], [-2.85, 2.62, 10.78], [-0.53, 5.28, 10.93], [-3.95, 3.98, 11.6], [-4.0, 1.3, 11.62], [-1.89, 2.54, 12.44], [-1.36, 5.24, 12.62], [-2.33, 1.25, 13.8], [-0.69, 1.57, 14.64], [-3.03, 2.97, 14.73], [-4.67, 3.29, 15.57], [-3.7, 4.67, 16.75], [-4.24, 2.01, 16.93], [-1.62, 3.3, 17.73], [-1.63, 0.62, 17.77], [-2.85, 4.66, 18.4], [-0.5, 1.94, 18.6], [-3.97, 0.62, 19.23], [-3.96, 3.31, 19.26], [-1.9, 4.59, 20.07], [-1.36, 1.94, 20.25], [-2.33, 3.32, 21.43], [-0.69, 3.63, 22.26], [-3.03, 5.04, 22.36], [-4.67, 5.35, 23.2], [-3.74, 1.4, 24.4], [-4.25, 4.1, 24.61], [-1.63, 0.02, 25.44], [-1.65, 2.72, 25.45], [-2.89, 1.39, 26.06], [-0.49, 4.03, 26.24], [-4.02, 2.7, 26.93], [-3.94, 5.35, 26.97], [-1.99, 1.35, 27.77], [-1.35, 3.98, 28.0], [-2.37, 5.26, 28.98], [-0.84, 0.68, 29.84], [-12.28, 0.84, 6.98], [-13.77, 1.3, 7.87], [-13.09, 2.68, 9.1], [-13.62, 5.3, 9.25], [-11.04, 1.24, 10.07], [-10.97, 3.91, 10.1], [-12.21, 2.62, 10.78], [-9.89, 5.28, 10.93], [-13.31, 3.98, 11.6], [-13.37, 1.3, 11.62], [-11.25, 2.54, 12.44], [-10.72, 5.24, 12.62], [-11.69, 1.25, 13.8], [-10.05, 1.57, 14.64], [-12.39, 2.97, 14.73], [-14.03, 3.29, 15.57], [-13.06, 4.67, 16.75], [-13.6, 2.01, 16.93], [-10.98, 3.3, 17.73], [-10.99, 0.62, 17.77], [-12.21, 4.66, 18.4], [-9.87, 1.94, 18.6], [-13.33, 0.62, 19.23], [-13.32, 3.31, 19.26], [-11.26, 4.59, 20.07], [-10.72, 1.94, 20.25], [-11.69, 3.32, 21.43], [-10.05, 3.63, 22.26], [-12.39, 5.04, 22.36], [-14.03, 5.35, 23.2], [-13.12, 1.37, 24.48], [-13.57, 4.08, 24.59], [-11.02, 5.36, 25.45], [-11.0, 2.68, 25.46], [-12.23, 1.37, 26.12], [-9.86, 4.03, 26.26], [-13.35, 2.7, 26.97], [-13.35, 0.01, 27.02], [-11.26, 1.29, 27.85], [-10.84, 3.92, 27.93], [-11.65, 5.23, 29.09], [-10.06, 5.27, 30.17], [-6.42, 0.09, 41.02], [-8.18, 3.98, 40.53], [-8.18, 1.21, 39.97], [-6.42, 2.79, 39.52], [-8.18, 4.9, 38.33], [-6.42, 1.13, 37.85], [-6.42, 3.79, 37.18], [-8.18, 2.17, 36.61], [-6.45, 0.1, 35.56], [-8.23, 3.85, 34.96], [-8.2, 1.15, 34.34], [-6.45, 2.8, 33.82], [-8.18, 4.88, 32.67], [-6.42, 1.09, 32.32], [-6.43, 3.74, 31.53], [-8.09, 2.17, 30.96], [-9.93, 0.09, 41.02], [-11.69, 3.98, 40.53], [-11.69, 1.21, 39.97], [-9.93, 2.79, 39.52], [-11.69, 4.9, 38.33], [-9.93, 1.13, 37.85], [-9.93, 3.79, 37.18], [-11.69, 2.17, 36.61], [-9.92, 0.1, 35.59], [-11.62, 3.84, 34.98], [-11.64, 1.13, 34.35], [-9.93, 2.73, 33.63], [-11.71, 4.76, 32.71], [-10.04, 1.1, 31.93], [-9.87, 3.73, 31.43], [-11.81, 2.38, 31.0], [-13.44, 0.09, 41.02], [-1.16, 3.98, 40.53], [-1.16, 1.21, 39.97], [-13.44, 2.79, 39.52], [-1.16, 4.9, 38.33], [-13.45, 1.13, 37.85], [-13.44, 3.79, 37.18], [-1.16, 2.17, 36.61], [-13.41, 0.09, 35.56], [-1.15, 3.87, 35.01], [-1.16, 1.17, 34.39], [-13.42, 2.75, 33.88], [-1.21, 4.92, 32.73], [-13.31, 1.07, 32.32], [-13.61, 3.67, 31.67], [-1.12, 1.97, 31.14], [-2.91, 0.09, 41.02], [-4.67, 3.98, 40.53], [-4.67, 1.21, 39.97], [-2.91, 2.79, 39.52], [-4.67, 4.9, 38.33], [-2.91, 1.13, 37.85], [-2.91, 3.79, 37.18], [-4.67, 2.17, 36.61], [-2.93, 0.1, 35.57], [-4.69, 3.87, 34.99], [-4.69, 1.15, 34.37], [-2.93, 2.78, 33.86], [-4.65, 4.84, 32.67], [-2.99, 1.1, 32.29], [-2.83, 3.63, 31.56], [-4.71, 2.18, 31.02]], "relaxed_positions_A": [[-7.6, 0.84, 6.98], [-9.09, 1.3, 7.87], [-8.41, 2.68, 9.1], [-8.94, 5.3, 9.25], [-6.36, 1.24, 10.07], [-6.29, 3.91, 10.1], [-7.53, 2.62, 10.78], [-5.21, 5.28, 10.93], [-8.63, 3.98, 11.6], [-8.69, 1.3, 11.62], [-6.57, 2.54, 12.44], [-6.04, 5.24, 12.62], [-7.01, 1.25, 13.8], [-5.37, 1.57, 14.64], [-7.71, 2.97, 14.73], [-9.35, 3.29, 15.57], [-8.38, 4.67, 16.75], [-8.92, 2.01, 16.93], [-6.3, 3.3, 17.73], [-6.31, 0.62, 17.77], [-7.53, 4.66, 18.4], [-5.19, 1.94, 18.6], [-8.65, 0.62, 19.23], [-8.64, 3.31, 19.26], [-6.58, 4.59, 20.07], [-6.04, 1.94, 20.25], [-7.01, 3.32, 21.43], [-5.37, 3.63, 22.26], [-7.71, 5.04, 22.36], [-9.35, 5.35, 23.2], [-8.43, 1.36, 24.43], [-8.96, 4.08, 24.57], [-6.31, 0.04, 25.37], [-6.42, 2.74, 25.41], [-7.58, 1.36, 26.1], [-5.26, 4.03, 26.23], [-8.74, 2.68, 26.91], [-8.68, 5.36, 26.95], [-6.59, 1.37, 27.7], [-6.0, 4.08, 27.98], [-6.64, 0.12, 29.31], [-4.9, 0.97, 29.53], [-2.92, 0.84, 6.98], [-4.41, 1.3, 7.87], [-3.73, 2.68, 9.1], [-4.26, 5.3, 9.25], [-1.68, 1.24, 10.07], [-1.61, 3.91, 10.1], [-2.85, 2.62, 10.78], [-0.53, 5.28, 10.93], [-3.95, 3.98, 11.6], [-4.0, 1.3, 11.62], [-1.89, 2.54, 12.44], [-1.36, 5.24, 12.62], [-2.33, 1.25, 13.8], [-0.69, 1.57, 14.64], [-3.03, 2.97, 14.73], [-4.67, 3.29, 15.57], [-3.7, 4.67, 16.75], [-4.24, 2.01, 16.93], [-1.62, 3.3, 17.73], [-1.63, 0.62, 17.77], [-2.85, 4.66, 18.4], [-0.5, 1.94, 18.6], [-3.97, 0.62, 19.23], [-3.96, 3.31, 19.26], [-1.9, 4.59, 20.07], [-1.36, 1.94, 20.25], [-2.33, 3.32, 21.43], [-0.69, 3.63, 22.26], [-3.03, 5.04, 22.36], [-4.67, 5.35, 23.2], [-3.7, 1.39, 24.36], [-4.27, 4.09, 24.58], [-1.62, 0.03, 25.41], [-1.69, 2.73, 25.43], [-2.91, 1.38, 26.04], [-0.5, 4.02, 26.21], [-4.05, 2.68, 26.86], [-3.95, 5.34, 26.89], [-2.04, 1.36, 27.75], [-1.36, 3.99, 27.95], [-2.33, 5.27, 28.98], [-0.78, 0.71, 29.75], [-12.28, 0.84, 6.98], [-13.77, 1.3, 7.87], [-13.09, 2.68, 9.1], [-13.62, 5.3, 9.25], [-11.04, 1.24, 10.07], [-10.97, 3.91, 10.1], [-12.21, 2.62, 10.78], [-9.89, 5.28, 10.93], [-13.31, 3.98, 11.6], [-13.37, 1.3, 11.62], [-11.25, 2.54, 12.44], [-10.72, 5.24, 12.62], [-11.69, 1.25, 13.8], [-10.05, 1.57, 14.64], [-12.39, 2.97, 14.73], [-14.03, 3.29, 15.57], [-13.06, 4.67, 16.75], [-13.6, 2.01, 16.93], [-10.98, 3.3, 17.73], [-10.99, 0.62, 17.77], [-12.21, 4.66, 18.4], [-9.87, 1.94, 18.6], [-13.33, 0.62, 19.23], [-13.32, 3.31, 19.26], [-11.26, 4.59, 20.07], [-10.72, 1.94, 20.25], [-11.69, 3.32, 21.43], [-10.05, 3.63, 22.26], [-12.39, 5.04, 22.36], [-14.03, 5.35, 23.2], [-13.11, 1.36, 24.43], [-13.61, 4.07, 24.56], [-11.02, 5.38, 25.38], [-11.06, 2.72, 25.42], [-12.23, 1.36, 26.08], [-9.9, 4.03, 26.25], [-13.4, 2.68, 26.91], [-13.37, 0.0, 26.94], [-11.3, 1.31, 27.77], [-10.84, 4.02, 27.89], [-11.65, 5.34, 29.16], [-9.98, 5.23, 30.15], [-6.38, 0.06, 40.97], [-8.14, 3.95, 40.48], [-8.14, 1.17, 39.92], [-6.39, 2.76, 39.47], [-8.14, 4.87, 38.28], [-6.39, 1.1, 37.8], [-6.38, 3.75, 37.13], [-8.14, 2.14, 36.56], [-6.41, 0.07, 35.52], [-8.18, 3.81, 34.92], [-8.15, 1.11, 34.29], [-6.42, 2.79, 33.71], [-8.14, 4.79, 32.63], [-6.43, 1.07, 32.23], [-6.36, 3.76, 31.43], [-8.05, 2.21, 30.8], [-9.9, 0.06, 40.97], [-11.65, 3.95, 40.48], [-11.65, 1.17, 39.92], [-9.9, 2.76, 39.47], [-11.65, 4.87, 38.28], [-9.9, 1.1, 37.8], [-9.9, 3.75, 37.13], [-11.65, 2.14, 36.56], [-9.87, 0.08, 35.54], [-11.59, 3.81, 34.94], [-11.6, 1.11, 34.31], [-9.88, 2.7, 33.58], [-11.64, 4.76, 32.68], [-9.9, 1.05, 31.88], [-9.9, 3.68, 31.39], [-11.76, 2.2, 30.84], [-13.41, 0.06, 40.97], [-1.12, 3.95, 40.48], [-1.12, 1.17, 39.92], [-13.41, 2.76, 39.47], [-1.12, 4.87, 38.28], [-13.41, 1.1, 37.8], [-13.41, 3.75, 37.13], [-1.12, 2.14, 36.56], [-13.39, 0.07, 35.51], [-1.12, 3.82, 34.94], [-1.13, 1.12, 34.33], [-13.38, 2.74, 33.83], [-1.13, 4.86, 32.63], [-13.3, 1.04, 32.32], [-13.44, 3.63, 31.63], [-1.04, 2.0, 31.07], [-2.87, 0.06, 40.97], [-4.63, 3.95, 40.48], [-4.63, 1.17, 39.92], [-2.88, 2.76, 39.47], [-4.63, 4.87, 38.28], [-2.88, 1.1, 37.8], [-2.87, 3.75, 37.13], [-4.63, 2.14, 36.56], [-2.9, 0.08, 35.52], [-4.66, 3.82, 34.91], [-4.65, 1.12, 34.31], [-2.89, 2.75, 33.77], [-4.6, 4.84, 32.58], [-2.91, 1.07, 32.2], [-2.81, 3.59, 31.5], [-4.68, 2.12, 30.97]], "largest_force_eV_per_A": 0.049}, "notes_on_the_results": {"warnings": ["Te₂O₅'s bare levels, and so the dipole, are those of its partly filled plane, and may be far from a real surface's. So may the line-up, where the crystals hardly bond."]}, "run_times": ["structure search with the learned potential PET-MAD and D3 (190 atoms): 632 s on 16 vCPUs (Intel Xeon).", "r²SCAN+rVV10 potentials and edges of a bulk crystal in our DFT code (14 atoms): 13 s on 16 vCPUs (AMD EPYC).", "HSE06 band edges of a bulk crystal in our DFT code (14 atoms): 17 s on 16 vCPUs (AMD EPYC).", "r²SCAN+rVV10 relaxation of a slab in our DFT code, 3 runs (64 to 190 atoms): 166 to 1,181 s each on 16 vCPUs (AMD EPYC, Intel Xeon).", "r²SCAN+rVV10 single point of a slab in our DFT code, 3 runs (64 to 190 atoms): 45 to 427 s each on 16 vCPUs (AMD EPYC, Intel Xeon)."]}